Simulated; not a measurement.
{"series": "Wet etching by HF with HCl, with 3 further water molecules: Ge(SiH₃)–SiH₃, with H or OH on the centre", "what_changes": "the number of OH groups on the centre", "about": "These values are gathered from the members' own records, and the series may have further members that aren't given here. A pair of members is compared in the methods that have both. The methods disagree on it if two put it in opposite orders, each by more than any stated margin, and it's otherwise too close to tell if one is within that margin. Signs are counted likewise. A percentage is null where the mean size is within the margin. Agreement between methods doesn't show that they're right.", "quantities": [{"quantity": "the free-energy barrier at 25 °C, in kJ/mol, as the largest rise from the separate reactants, their complex or an intermediate", "methods_and_checks": ["Each cluster is a free molecule, whose name gives the bond that breaks after a dash, or as atoms 1 and 2 of its SMILES, and one step's rate isn't a film's etch rate. The functionals' values are def2-TZVPD single points by PySCF 2.15.1, in SMD water unless another continuum is named, on B3LYP-D4's structures, which a learned potential proposed, and with B3LYP-D4's vibrations. Any CCSD(T) is Psi4 1.11's DLPNO, with MP2's correction to the basis limit and ωB97M-V's solvation. The separate reactants are the cluster alone, and the etchant with its waters, each at 1 mol/L but for water, which is pure. Every method's barrier is along the path whose top is the lowest found by ωB97M-V, though it may start from a minimum beside that path, and every method's highest free energy is on that same path, which needn't be the lowest by the other methods. These calculations missed their check against measurements. ωB97M-V's barriers are 13 kJ/mol (17%) off on average for molecules in water, and order 49 of 53 clearly different pairs rightly, but its differences are about as far off as the measured ones are large. Against films' etch rates it's 27 kJ/mol (30%) off for Si, Ge and their compounds, and 44 (54%) too low for metals' oxides. It orders only 24 of 35 clear pairs of films rightly, and wrongly makes nitride faster than silica in dilute HF, and Ge slower than Si in H₂O₂.", "The etchant's parts start together, and the cost of bringing them together from a dilute bath is left out."], "members": [{"member": "GeH₂(SiH₃)–SiH₃", "note": "Direct. Its zero leaves out the coming together of Cl⁻, H₃O⁺ and HF from a dilute bath, whose free energy is +45 kJ/mol by ωB97M-V at 1 mol/L, from three waters round each.", "ωB97M-V": 172.9, "PBE0-D3(BJ)": 170.7, "r²SCAN-D4": 163.7, "LC-ωPBE-D3(BJ)": 178.8, "ωB97M-V in C-PCM": 172.2}, {"member": "Ge(SiH₃)(OH)₂–SiH₃", "note": "Associative. Its zero leaves out the coming together of Cl⁻, H₃O⁺ and HF from a dilute bath, whose free energy is +45 kJ/mol by ωB97M-V at 1 mol/L, from three waters round each.", "ωB97M-V": 155.4, "PBE0-D3(BJ)": 150.2, "r²SCAN-D4": 135.2, "LC-ωPBE-D3(BJ)": 161.4, "ωB97M-V in C-PCM": 157.8}], "agreement": {"margin": 4.0, "all methods": {"on_each_member's_sign": {"agree": 2, "disagree": 0}, "on_each_pair's_order": {"agree": 1, "disagree": 0}}, "PBE0-D3(BJ) against ωB97M-V": {"on_each_member's_sign": {"agree": 2, "disagree": 0}, "on_each_pair's_order": {"agree": 1, "disagree": 0}, "mean_difference": -3.7, "mean_absolute_difference_as_percent_of_the_mean_size": 2.3, "mean_absolute_difference_in_changes_between_members_as_percent_of_their_mean_size": 17.1}, "r²SCAN-D4 against ωB97M-V": {"on_each_member's_sign": {"agree": 2, "disagree": 0}, "on_each_pair's_order": {"agree": 1, "disagree": 0}, "mean_difference": -14.7, "mean_absolute_difference_as_percent_of_the_mean_size": 9.0, "mean_absolute_difference_in_changes_between_members_as_percent_of_their_mean_size": 62.9}, "LC-ωPBE-D3(BJ) against ωB97M-V": {"on_each_member's_sign": {"agree": 2, "disagree": 0}, "on_each_pair's_order": {"agree": 1, "disagree": 0}, "mean_difference": 5.95, "mean_absolute_difference_as_percent_of_the_mean_size": 3.6, "mean_absolute_difference_in_changes_between_members_as_percent_of_their_mean_size": 0.6}, "ωB97M-V in C-PCM against ωB97M-V": {"on_each_member's_sign": {"agree": 2, "disagree": 0}, "on_each_pair's_order": {"agree": 1, "disagree": 0}, "mean_difference": 0.85, "mean_absolute_difference_as_percent_of_the_mean_size": 0.9, "mean_absolute_difference_in_changes_between_members_as_percent_of_their_mean_size": 17.7}}}, {"quantity": "the path's highest free energy above the separate reactants at 25 °C, in kJ/mol", "methods_and_checks": ["Each cluster is a free molecule, whose name gives the bond that breaks after a dash, or as atoms 1 and 2 of its SMILES, and one step's rate isn't a film's etch rate. The functionals' values are def2-TZVPD single points by PySCF 2.15.1, in SMD water unless another continuum is named, on B3LYP-D4's structures, which a learned potential proposed, and with B3LYP-D4's vibrations. Any CCSD(T) is Psi4 1.11's DLPNO, with MP2's correction to the basis limit and ωB97M-V's solvation. The separate reactants are the cluster alone, and the etchant with its waters, each at 1 mol/L but for water, which is pure. Every method's barrier is along the path whose top is the lowest found by ωB97M-V, though it may start from a minimum beside that path, and every method's highest free energy is on that same path, which needn't be the lowest by the other methods. These calculations missed their check against measurements. ωB97M-V's barriers are 13 kJ/mol (17%) off on average for molecules in water, and order 49 of 53 clearly different pairs rightly, but its differences are about as far off as the measured ones are large. Against films' etch rates it's 27 kJ/mol (30%) off for Si, Ge and their compounds, and 44 (54%) too low for metals' oxides. It orders only 24 of 35 clear pairs of films rightly, and wrongly makes nitride faster than silica in dilute HF, and Ge slower than Si in H₂O₂.", "The etchant's parts start together, and the cost of bringing them together from a dilute bath is left out."], "members": [{"member": "GeH₂(SiH₃)–SiH₃", "ωB97M-V": 172.9, "PBE0-D3(BJ)": 170.7, "r²SCAN-D4": 163.7, "LC-ωPBE-D3(BJ)": 178.8, "ωB97M-V in C-PCM": 172.2}, {"member": "Ge(SiH₃)(OH)₂–SiH₃", "ωB97M-V": 150.6, "PBE0-D3(BJ)": 150.2, "r²SCAN-D4": 135.2, "LC-ωPBE-D3(BJ)": 161.4, "ωB97M-V in C-PCM": 147.4}], "agreement": {"margin": 4.0, "all methods": {"on_each_member's_sign": {"agree": 2, "disagree": 0}, "on_each_pair's_order": {"agree": 1, "disagree": 0}}, "PBE0-D3(BJ) against ωB97M-V": {"on_each_member's_sign": {"agree": 2, "disagree": 0}, "on_each_pair's_order": {"agree": 1, "disagree": 0}, "mean_difference": -1.3, "mean_absolute_difference_as_percent_of_the_mean_size": 0.8, "mean_absolute_difference_in_changes_between_members_as_percent_of_their_mean_size": 8.1}, "r²SCAN-D4 against ωB97M-V": {"on_each_member's_sign": {"agree": 2, "disagree": 0}, "on_each_pair's_order": {"agree": 1, "disagree": 0}, "mean_difference": -12.3, "mean_absolute_difference_as_percent_of_the_mean_size": 7.6, "mean_absolute_difference_in_changes_between_members_as_percent_of_their_mean_size": 27.8}, "LC-ωPBE-D3(BJ) against ωB97M-V": {"on_each_member's_sign": {"agree": 2, "disagree": 0}, "on_each_pair's_order": {"agree": 1, "disagree": 0}, "mean_difference": 8.35, "mean_absolute_difference_as_percent_of_the_mean_size": 5.2, "mean_absolute_difference_in_changes_between_members_as_percent_of_their_mean_size": 22.0}, "ωB97M-V in C-PCM against ωB97M-V": {"on_each_member's_sign": {"agree": 2, "disagree": 0}, "on_each_pair's_order": {"agree": 1, "disagree": 0}, "mean_difference": -1.95, "mean_absolute_difference_as_percent_of_the_mean_size": 1.2, "mean_absolute_difference_in_changes_between_members_as_percent_of_their_mean_size": 11.2}}}]}